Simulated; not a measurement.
{"series": "Adsorption of the β-diketones on Ru(0001), with a quarter layer of O in hcp hollows (2×2)", "what_changes": "the end groups", "about": "These values are gathered from the members' own records, and the series may have further members that aren't given here. A pair of members is compared in the methods that have both. The methods disagree on it if two put it in opposite orders, each by more than any stated margin, and it's otherwise too close to tell if one is within that margin. Signs are counted likewise. A percentage is null where the mean size is within the margin. Agreement between methods doesn't show that they're right.", "quantities": [{"quantity": "adsorption energy, in eV", "methods_and_checks": ["Plane-wave PAW DFT, with one adsorbate in a periodic slab's cell. A learned potential proposed the poses, r²SCAN+rVV10 relaxed the best, and the other functionals took its lowest structure, which they relaxed again on metals and left as it was elsewhere, so another form may be lower in them. Each value is for the lowest structure found in which the adsorbate stays whole, counted from the clean slab and the free adsorbate, and is negative for binding. A member that reacted in every start, or in effect in its lowest structure, is missing. Reactions weren't searched for and no barrier was calculated, so a member with no remark on a lower product may be only metastable too. Members can also differ in their cell, as each one's coverage shows, and unlike surfaces in their slab's thickness and in how fully they're ended."], "members": [{"member": "Hacac", "note": "1.0 per nm²; O bonded to the surface's Ru at 2.17 Å, hydrogen-bonded; its class is unchecked against measurements", "r²SCAN+rVV10": -1.3, "rev-vdW-DF2": -1.06, "vdW-DF2": -0.94}, {"member": "Htfac", "note": "1.0 per nm²; C bonded to the surface's Ru at 2.11 Å; its class is unchecked against measurements", "r²SCAN+rVV10": -1.49, "rev-vdW-DF2": -1.13, "vdW-DF2": -0.31}, {"member": "Hhfac", "note": "1.0 per nm²; C bonded to the surface's Ru at 2.11 Å; its class is unchecked against measurements", "r²SCAN+rVV10": -1.5, "rev-vdW-DF2": -1.06, "vdW-DF2": -0.35}, {"member": "Hthd", "note": "0.6 per nm²; H bonded to the surface's Ru at 2.04 Å; its class is unchecked against measurements", "r²SCAN+rVV10": -1.38, "rev-vdW-DF2": -1.01, "vdW-DF2": -0.88}], "agreement": {"margin": 0.05, "all methods": {"on_each_member's_sign": {"agree": 4, "disagree": 0}, "on_each_pair's_order": {"agree": 0, "disagree": 5, "too_close_to_tell": 1}}, "rev-vdW-DF2 against r²SCAN+rVV10": {"on_each_member's_sign": {"agree": 4, "disagree": 0}, "on_each_pair's_order": {"agree": 2, "disagree": 0, "too_close_to_tell": 4}, "mean_difference": 0.352, "mean_absolute_difference_as_percent_of_the_mean_size": 24.9, "mean_absolute_difference_in_changes_between_members_as_percent_of_their_mean_size": 85.9}, "vdW-DF2 against r²SCAN+rVV10": {"on_each_member's_sign": {"agree": 4, "disagree": 0}, "on_each_pair's_order": {"agree": 0, "disagree": 5, "too_close_to_tell": 1}, "mean_difference": 0.797, "mean_absolute_difference_as_percent_of_the_mean_size": 56.3, "mean_absolute_difference_in_changes_between_members_as_percent_of_their_mean_size": 438.0}}}]}